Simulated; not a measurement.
{"material": "P2₁/m ZrTe₃(001) on Fd-3m Gd₂Ti₂O₇(110)", "family": "metals on semiconductors and insulators", "design": {"substrate": "Gd2Ti2O7", "film": "ZrTe3", "fit": 1}, "method": "One abrupt interface between two stoichiometric slabs in vacuum, at 0 K, with the film strained to the substrate. Indices are on the axes of each space group's standard setting. Each crystal was relaxed beforehand in r²SCAN+rVV10 in VASP. The learned potential PET-MAD ranked its faces and endings, and with D3 chose the arrangement, and but for magnetic metals and some other magnets set the film's thinning and inner displacements and each slab's far face, which DFT holds as they are. r²SCAN+rVV10 in our DFT code (PAW, 480 eV, dipole correction) relaxed up to 6 Å on each side of the interface, and the same atoms of each slab alone, for up to three pairs of endings. The values are those of the pair with the highest work of separation less the cost of its two cuts, which is the potential's less what the bare slabs gain in DFT. Band edges are those of the unstrained bulk crystals in HSE06, plus any spin–orbit shift from r²SCAN in VASP, lined up by the atoms' potentials in each slab's middle, and followed to the interface along any field there.", "check_against_measurements": {"summary": "The barriers were compared with published measurements on 249 pairs, whatever face was measured and with a pair's two barriers related by its measured gap, and were 0.45 eV off for electrons and 0.53 for holes (root mean square), with the largest misses on wide gaps. Their differences between two substrates under one metal beat predicting none, though for electrons only narrowly without the gaps of over 5 eV, but those between two metals on one substrate didn't: they were 0.44 eV off against 0.38, though 70% of those measured at 0.2 eV or more had the right sign. The works were compared with those of 62 pairs, mostly from liquid drops on ceramics or glass and then raised by 28% (the median by which the solid metals' calculated surface energies exceed their liquids' measured surface tensions), and were 0.76 J/m² too high on average, most of all on nitrides, SiC and diamond, and their differences were worse than predicting none (1.04 against 0.54 J/m²). The dipole is unchecked. Where two metals' barriers were calculated to differ by 0.65 eV or more, the measured difference was typically a third of that, so a ranking of metals is the calculation's, and may not hold in real contacts. The 25 electron barriers that were calculated at 0.6 eV or less, with 1.5 eV or more for holes, were 0.5 eV too low on average. About a fifth of the library was added after this comparison: most of its magnets, ordered alloys and semimetals, every crystal of over 24 atoms, and those with Pr, Nd or a noble gas. Eleven electron barriers with those metals, seven of them Cr's, were then 0.77 eV off, or 0.43 without Cr on BN, which was 2.2 eV too low. Three more were stopped unfinished.", "properties": {"electron barrier": {"bar": "missed, with an error in a change of substrate of 0.63 eV, against a bar of 0.40 and 1.31 for predicting no change", "least_change_taken_as_resolved": "0.65 eV"}, "hole barrier": {"bar": "missed, with an error in a change of substrate of 0.80 eV, against a bar of 0.40 and 1.71 for predicting no change", "least_change_taken_as_resolved": "0.8 eV"}}, "failed": {"a barrier's change between two metals on one substrate": "an error of 0.44 eV, against a bar of 0.40 and 0.38 for predicting no change", "work of separation": "an error in a change of 1.04 J/m², against a bar of 0.45 and 0.54 for predicting no change"}}, "known_limit": "Against measurements of liquid metals on crystals with a gap, this method's works of separation did worse than predicting no change. They are those of ideal, clean faces, and can be many times the measured ones, above all on diamond, SiC and nitrides. Where our DFT code holds a lanthanide's 4f shell in the core, it uses pslibrary's PAW files with an added f projector. That projector was set by agreement with VASP, so a repeat in VASP isn't wholly independent.", "warnings": ["The 4f electrons of Gd are held in the core, as for a trivalent atom, by pslibrary's PAW files with an added f projector that was set by agreement with VASP.", "Nothing tests how far the two crystals would react in time, or whether this interface could be grown. Other faces, endings or oxygen contents can give very different values."], "caution": "Some of these results are doubtful; see the notes after them.", "substrate": {"formula": "Gd2Ti2O7", "space_group": "Fd-3m", "lattice_lengths_A": [10.132, 10.132, 10.132], "face": "(110)", "cells_in_the_ending": 1, "outer_planes_before_relaxing": "O₂, GdTi at 0.3 Å, O₂ at 0.7 Å, Gd₂Ti₂O₆ at 2.1 Å (the cut goes through a plane of O₄, and leaves it partly filled, with O₂)", "on_the_relaxed_bare_face": "each element's outermost atom lies at a depth of 0.0 Å for O, 0.3 Å for Gd and 0.4 Å for Ti", "hse06_gap_eV": 4.49, "r2scan_rvv10_gap_without_spin_orbit_coupling_eV": 3.29, "spin_orbit_coupling_included": true, "bare_ionisation_energy_eV": 6.95, "bare_electron_affinity_eV": 2.46}, "film": {"formula": "ZrTe3", "space_group": "P2_1/m", "lattice_lengths_A": [5.916, 3.972, 10.22], "face": "(001)", "cells_in_the_ending": 1, "outer_planes_before_relaxing": "Te₂, Zr at 1.7 Å, Te at 2.9 Å", "on_the_relaxed_bare_face": "each element's outermost atom lies at a depth of 0.0 Å for Te and 1.7 Å for Zr", "note": "The lattice lengths are the unstrained crystal's, and the bare levels the strained film's.", "bare_work_function_eV": 5.08}, "fit": "3 cells of ZrTe₃(001) on 1 of Gd₂Ti₂O₇(110), with [1-10] along [1-10], in 72.6 Å² and 180 atoms; the film is strained by +4.2% and −1.1% in the plane and −1.0% along its normal", "values": {"electron_barrier_eV": 1.15, "hole_barrier_eV": 3.34, "work_of_separation_J_per_m2": 0.29, "shortest_distance_across_A": 2.09, "interface_dipole_eV": 1.47}, "standard_errors": {}, "definitions": {"electron_barrier_eV": "The substrate's conduction edge less the Fermi level.", "hole_barrier_eV": "The Fermi level less the substrate's valence edge.", "work_of_separation_J_per_m2": "The energy to part the interface into two relaxed slabs, with the film still strained.", "shortest_distance_across_A": "The shortest distance between an atom of the substrate and one of the film.", "interface_dipole_eV": "How far joining raises the film's levels against the substrate's, from where a common vacuum level puts them."}, "search": ["the learned potential PET-MAD, with D3's dispersion, relaxed 32 placings, and has a work of separation of 0.41 J/m² for this one", "Gd₂Ti₂O₇ ends, before relaxing and in one cell of its face, in O₂, GdTi at 0.3 Å, O₂ at 0.7 Å, Gd₂Ti₂O₆ at 2.1 Å (the cut goes through a plane of O₄, and leaves it partly filled, with O₂)", "ZrTe₃ ends, before relaxing and in one cell of its face, in Te₂, Zr at 1.7 Å, Te at 2.9 Å", "the potential has no spin, and was given Y in place of Gd"], "other_endings": [], "bonding": "shortest distance across 2.09 Å (Te–O, the film's atom first); contacts within 1.17 times their covalent radii and 0.7 Å of both atoms' shortest: Te–O 1.4 per nm² at 2.09 Å, Te–Ti 1.4 per nm² at 2.86 Å, Te–Gd 1.4 per nm² at 3.16 Å", "structure": {"cell_A": [[7.165, 0.0, 0.0], [0.0, 10.132, 0.0], [0.0, 0.0, 53.76]], "symbols": "O O Gd Ti O O Gd Gd Ti Ti O O O O O O O O O O Gd Gd Ti Ti O O O O Gd Gd Ti Ti O O O O O O O O O O Gd Gd Ti Ti O O O O Gd Gd Ti Ti O O O O O O O O O O Gd Gd Ti Ti O O O O Gd Gd Ti Ti O O O O O O O O O O Gd Gd Ti Ti O O O O Gd Gd Ti Ti O O O O O O O O O O Gd Gd Ti Ti O O O O Gd Gd Ti Ti O O O O O O O O Gd Ti O O Te Te Zr Te Te Zr Te Te Te Te Zr Te Te Zr Te Te Te Te Zr Te Te Zr Te Te Te Te Zr Te Te Zr Te Te Te Te Zr Te Te Zr Te Te Te Te Zr Te Te Zr Te Te", "substrate_atoms": 132, "positions_from_the_learned_potential_A": [[2.02, 7.67, 6.55], [5.14, 7.67, 6.55], [7.16, 9.12, 6.87], [3.58, 8.65, 6.9], [5.0, 0.04, 7.08], [2.17, 0.04, 7.08], [5.36, 6.44, 8.52], [1.81, 6.44, 8.52], [5.28, 1.11, 8.58], [1.88, 1.1, 8.58], [7.16, 7.86, 8.56], [3.58, 5.24, 8.5], [3.58, 1.97, 8.49], [0.0, 0.84, 8.21], [3.58, 8.11, 8.61], [7.16, 4.92, 8.43], [5.14, 10.13, 10.01], [5.71, 2.63, 9.8], [1.45, 2.63, 9.8], [2.02, 10.12, 10.01], [3.58, 3.73, 10.0], [0.0, 8.75, 10.5], [3.58, 8.81, 10.47], [0.0, 3.93, 9.98], [2.13, 7.63, 10.66], [1.45, 5.11, 10.62], [5.72, 5.11, 10.61], [5.04, 7.63, 10.66], [1.73, 1.42, 12.07], [5.43, 1.41, 12.08], [1.81, 6.25, 12.09], [5.38, 6.26, 12.09], [3.58, 2.61, 12.0], [7.16, 0.07, 12.12], [7.16, 7.16, 12.1], [3.58, 5.59, 12.13], [7.16, 3.01, 12.06], [3.58, 9.74, 12.06], [1.46, 5.07, 13.52], [2.12, 7.6, 13.52], [5.04, 7.6, 13.52], [5.7, 5.07, 13.52], [0.0, 8.87, 13.85], [3.58, 3.8, 13.85], [0.0, 3.8, 13.85], [3.58, 8.87, 13.85], [5.7, 2.53, 14.18], [5.04, 0.0, 14.18], [2.12, 0.0, 14.18], [1.46, 2.53, 14.18], [5.37, 6.33, 15.64], [1.79, 6.33, 15.64], [5.37, 1.27, 15.64], [1.79, 1.27, 15.64], [0.0, 7.6, 15.64], [3.58, 5.07, 15.64], [3.58, 2.07, 15.64], [0.0, 0.47, 15.64], [3.58, 8.07, 15.64], [0.0, 4.6, 15.64], [5.04, 0.0, 17.1], [5.7, 2.53, 17.1], [1.46, 2.53, 17.1], [2.12, 0.0, 17.1], [3.58, 3.8, 17.44], [0.0, 8.87, 17.44], [3.58, 8.87, 17.44], [0.0, 3.8, 17.44], [2.12, 7.6, 17.77], [1.46, 5.07, 17.77], [5.7, 5.07, 17.77], [5.04, 7.6, 17.77], [1.79, 1.27, 19.23], [5.37, 1.27, 19.23], [1.79, 6.33, 19.23], [5.37, 6.33, 19.23], [3.58, 2.53, 19.23], [0.0, 0.0, 19.23], [0.0, 7.13, 19.23], [3.58, 5.53, 19.23], [0.0, 3.0, 19.23], [3.58, 9.66, 19.23], [1.46, 5.07, 20.69], [2.12, 7.6, 20.69], [5.04, 7.6, 20.69], [5.7, 5.07, 20.69], [0.0, 8.87, 21.02], [3.58, 3.8, 21.02], [0.0, 3.8, 21.02], [3.58, 8.87, 21.02], [5.7, 2.53, 21.35], [5.04, 0.0, 21.35], [2.12, 0.0, 21.35], [1.46, 2.53, 21.35], [5.35, 6.43, 22.71], [1.87, 6.5, 22.79], [5.36, 1.2, 22.76], [1.76, 1.21, 22.74], [7.16, 7.66, 22.86], [3.58, 5.12, 22.75], [3.58, 2.1, 22.77], [7.16, 0.52, 22.76], [3.59, 8.08, 22.81], [7.15, 4.64, 22.83], [5.01, 0.05, 24.25], [5.7, 2.57, 24.26], [1.45, 2.57, 24.2], [2.1, 0.06, 24.28], [3.58, 3.68, 24.37], [7.16, 8.82, 24.83], [3.55, 9.03, 24.85], [0.01, 3.73, 24.44], [2.12, 7.7, 25.04], [1.58, 5.07, 24.85], [5.57, 5.08, 24.84], [5.04, 7.73, 25.06], [1.77, 1.34, 26.28], [5.36, 1.37, 26.34], [1.7, 6.18, 26.28], [5.44, 6.27, 26.19], [3.51, 2.8, 26.33], [7.14, 0.16, 26.38], [0.0, 7.05, 26.37], [3.59, 5.99, 26.69], [0.08, 3.03, 26.32], [3.56, 9.99, 26.44], [1.42, 5.02, 27.71], [5.78, 5.13, 27.71], [3.58, 4.15, 28.01], [6.97, 3.74, 27.99], [5.51, 2.64, 28.23], [1.63, 2.52, 28.56], [6.89, 1.33, 47.21], [1.98, 9.86, 47.17], [2.03, 2.23, 45.54], [4.42, 0.52, 44.38], [0.83, 0.54, 43.37], [3.22, 8.97, 42.22], [3.27, 1.33, 40.6], [0.74, 3.14, 40.5], [0.84, 0.53, 37.23], [3.09, 9.07, 37.15], [3.14, 1.44, 35.52], [0.75, 3.09, 34.33], [1.96, 9.9, 33.33], [6.67, 1.32, 32.16], [4.45, 0.47, 30.35], [1.97, 2.18, 30.55], [2.11, 4.71, 47.21], [4.36, 3.1, 47.17], [4.42, 5.6, 45.54], [6.81, 3.9, 44.38], [3.22, 3.91, 43.37], [5.61, 2.21, 42.22], [5.65, 4.71, 40.6], [3.13, 6.52, 40.5], [3.22, 3.91, 37.23], [5.48, 2.32, 37.15], [5.53, 4.82, 35.52], [3.17, 6.54, 34.38], [4.3, 3.07, 33.36], [2.02, 4.86, 32.27], [6.78, 4.0, 30.87], [4.38, 5.67, 30.68], [4.5, 8.08, 47.21], [6.75, 6.48, 47.17], [6.8, 8.98, 45.54], [2.03, 7.28, 44.38], [5.61, 7.29, 43.37], [0.83, 5.59, 42.22], [0.88, 8.09, 40.6], [5.52, 9.89, 40.5], [5.61, 7.29, 37.23], [0.7, 5.7, 37.15], [0.75, 8.19, 35.52], [5.52, 9.87, 34.36], [6.75, 6.53, 33.4], [4.35, 8.22, 32.17], [2.03, 7.28, 30.52], [6.73, 8.98, 30.54]], "relaxed_positions_A": [[2.02, 7.67, 6.55], [5.14, 7.67, 6.55], [7.16, 9.12, 6.87], [3.58, 8.65, 6.9], [5.0, 0.04, 7.08], [2.17, 0.04, 7.08], [5.36, 6.44, 8.52], [1.81, 6.44, 8.52], [5.28, 1.11, 8.58], [1.88, 1.1, 8.58], [7.16, 7.86, 8.56], [3.58, 5.24, 8.5], [3.58, 1.97, 8.49], [0.0, 0.84, 8.21], [3.58, 8.11, 8.61], [7.16, 4.92, 8.43], [5.14, 10.13, 10.01], [5.71, 2.63, 9.8], [1.45, 2.63, 9.8], [2.02, 10.12, 10.01], [3.58, 3.73, 10.0], [0.0, 8.75, 10.5], [3.58, 8.81, 10.47], [0.0, 3.93, 9.98], [2.13, 7.63, 10.66], [1.45, 5.11, 10.62], [5.72, 5.11, 10.61], [5.04, 7.63, 10.66], [1.73, 1.42, 12.07], [5.43, 1.41, 12.08], [1.81, 6.25, 12.09], [5.38, 6.26, 12.09], [3.58, 2.61, 12.0], [7.16, 0.07, 12.12], [7.16, 7.16, 12.1], [3.58, 5.59, 12.13], [7.16, 3.01, 12.06], [3.58, 9.74, 12.06], [1.46, 5.07, 13.52], [2.12, 7.6, 13.52], [5.04, 7.6, 13.52], [5.7, 5.07, 13.52], [0.0, 8.87, 13.85], [3.58, 3.8, 13.85], [0.0, 3.8, 13.85], [3.58, 8.87, 13.85], [5.7, 2.53, 14.18], [5.04, 0.0, 14.18], [2.12, 0.0, 14.18], [1.46, 2.53, 14.18], [5.37, 6.33, 15.64], [1.79, 6.33, 15.64], [5.37, 1.27, 15.64], [1.79, 1.27, 15.64], [0.0, 7.6, 15.64], [3.58, 5.07, 15.64], [3.58, 2.07, 15.64], [0.0, 0.47, 15.64], [3.58, 8.07, 15.64], [0.0, 4.6, 15.64], [5.04, 0.0, 17.1], [5.7, 2.53, 17.1], [1.46, 2.53, 17.1], [2.12, 0.0, 17.1], [3.58, 3.8, 17.44], [0.0, 8.87, 17.44], [3.58, 8.87, 17.44], [0.0, 3.8, 17.44], [2.12, 7.6, 17.77], [1.46, 5.07, 17.77], [5.7, 5.07, 17.77], [5.04, 7.6, 17.77], [1.79, 1.27, 19.23], [5.37, 1.27, 19.23], [1.79, 6.33, 19.23], [5.37, 6.33, 19.23], [3.58, 2.53, 19.23], [0.0, 0.0, 19.23], [0.0, 7.13, 19.23], [3.58, 5.53, 19.23], [0.0, 3.0, 19.23], [3.58, 9.66, 19.23], [1.46, 5.07, 20.69], [2.12, 7.6, 20.69], [5.04, 7.6, 20.69], [5.7, 5.07, 20.69], [0.0, 8.87, 21.02], [3.58, 3.8, 21.02], [0.0, 3.8, 21.02], [3.58, 8.87, 21.02], [5.7, 2.53, 21.35], [5.04, 0.0, 21.35], [2.12, 0.0, 21.35], [1.46, 2.53, 21.35], [5.33, 6.45, 22.78], [1.85, 6.48, 22.83], [5.38, 1.19, 22.79], [1.78, 1.2, 22.77], [7.16, 7.67, 22.87], [3.58, 5.11, 22.78], [3.58, 2.06, 22.79], [7.16, 0.52, 22.77], [3.58, 8.09, 22.8], [7.16, 4.6, 22.83], [5.03, 0.02, 24.25], [5.71, 2.54, 24.28], [1.45, 2.54, 24.23], [2.11, 0.04, 24.28], [3.57, 3.66, 24.43], [7.16, 8.83, 24.85], [3.55, 9.0, 24.85], [0.01, 3.71, 24.48], [2.13, 7.67, 25.02], [1.55, 5.05, 24.87], [5.61, 5.05, 24.88], [5.03, 7.67, 25.01], [1.78, 1.32, 26.4], [5.36, 1.35, 26.4], [1.69, 6.18, 26.3], [5.44, 6.24, 26.22], [3.52, 2.78, 26.4], [7.15, 0.12, 26.46], [-0.0, 7.05, 26.36], [3.58, 5.94, 26.65], [0.08, 3.02, 26.35], [3.58, 9.93, 26.44], [1.41, 5.04, 27.72], [5.77, 5.13, 27.74], [3.56, 4.15, 28.12], [6.97, 3.74, 28.04], [5.52, 2.65, 28.28], [1.6, 2.54, 28.6], [6.92, 1.39, 47.24], [2.01, 9.91, 47.19], [2.06, 2.28, 45.57], [4.46, 0.58, 44.41], [0.87, 0.59, 43.4], [3.26, 9.02, 42.25], [3.3, 1.39, 40.63], [0.78, 3.2, 40.53], [0.87, 0.59, 37.26], [3.13, 9.13, 37.18], [3.17, 1.5, 35.55], [0.79, 3.16, 34.36], [2.0, 9.95, 33.38], [6.72, 1.41, 32.22], [4.47, 0.51, 30.4], [2.02, 2.25, 30.62], [2.15, 4.76, 47.24], [4.4, 3.16, 47.19], [4.45, 5.66, 45.57], [6.84, 3.96, 44.41], [3.26, 3.97, 43.4], [5.65, 2.27, 42.25], [5.69, 4.77, 40.63], [3.17, 6.57, 40.53], [3.26, 3.97, 37.26], [5.51, 2.37, 37.18], [5.56, 4.87, 35.55], [3.21, 6.6, 34.42], [4.34, 3.13, 33.4], [2.05, 4.93, 32.3], [6.82, 4.06, 30.88], [4.42, 5.74, 30.71], [4.53, 8.14, 47.24], [6.79, 6.54, 47.19], [6.84, 9.04, 45.57], [2.07, 7.34, 44.41], [5.65, 7.35, 43.4], [0.87, 5.65, 42.25], [0.92, 8.14, 40.63], [5.56, 9.95, 40.53], [5.65, 7.35, 37.26], [0.74, 5.75, 37.18], [0.79, 8.25, 35.55], [5.56, 9.94, 34.4], [6.78, 6.59, 33.44], [4.4, 8.27, 32.21], [2.07, 7.34, 30.55], [6.78, 9.08, 30.56]], "largest_force_eV_per_A": 0.017}, "notes_on_the_results": {"warnings": ["Gd₂Ti₂O₇'s bare levels, and so the dipole, are those of its partly filled plane, and may be far from a real surface's. So may the line-up, where the crystals hardly bond."]}, "run_times": ["structure search with the learned potential PET-MAD and D3 (180 atoms): 580 s on 16 vCPUs (AMD EPYC).", "r²SCAN+rVV10 potentials and edges of a bulk crystal in our DFT code (22 atoms): 9 s on 16 vCPUs (AMD EPYC).", "HSE06 band edges of a bulk crystal in our DFT code (22 atoms): 91 s on 60 vCPUs (AMD EPYC).", "r²SCAN+rVV10 relaxation of a slab in our DFT code, 3 runs (132 to 180 atoms): 854 to 13,581 s each on 16 vCPUs (Intel Xeon).", "r²SCAN+rVV10 single point of a slab in our DFT code (180 atoms): 2,951 s on 60 vCPUs (Intel Xeon).", "r²SCAN+rVV10 single point of a slab in our DFT code (132 atoms): 787 s on 16 vCPUs (AMD EPYC).", "r²SCAN+rVV10 relaxation of a slab in our DFT code (48 atoms): 43 s on 16 vCPUs (Intel Xeon).", "r²SCAN+rVV10 single point of a slab in our DFT code (48 atoms): 83 s on 16 vCPUs (Intel Xeon)."]}